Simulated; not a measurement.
{"property": "wetting of a surface by a metal: the energies of its first pseudomorphic layers", "metal": "Mo", "substrate": "Al(100)", "series": ["Whole layers on Al(100), by the metal", "Whole layers of Mo, by the substrate"], "slab": "The slab was cut from the bulk crystal, and its lowest 2 atoms are held. Its cell has 9 atoms.", "method": "Plane-wave PAW DFT in our DFT code, with a dipole correction, a 17×17 k-mesh and 0.15 eV of Gaussian smearing, from which the energies are extrapolated to none. r²SCAN+rVV10 (cutoff 450 eV) chose the structures. PBEsol (420 eV), rev-vdW-DF2 (420 eV) and RPBE (420 eV) relaxed those again wherever they give a value, with no wider search. Each of these has its own lattice constant. r²SCAN+rVV10 in VASP (600 eV) gives single points on r²SCAN+rVV10's structures, for which two starts of the spins were tried. In our DFT code each final energy had a search for lower electronic states with collinear spins, which doesn't try every magnetic order. There is no spin–orbit, zero-point or thermal term, and no vibrations were calculated. The free atom is in each method's lowest state, which needn't be the real atom's.", "search": "Each layer has one atom in the face's smallest cell. It was relaxed from each deep hollow of the best stack so far. Each method then relaxed the best again from a shifted start with no symmetry, while the other places may be saddles. The buried layer began as the first, with its atom and the substrate's top one swapped. The face's smallest cell allows nothing with a longer period, such as a slightly denser or looser layer, a dislocation, a ripple, or an alloy or antiferromagnetic order within a layer, any of which could lie lower. The clean face is unreconstructed too, which favours wetting where the real one reconstructs.", "definitions": "A layer's energy is the best stack's with it less the best without it, for each atom, over the unstrained bulk metal. If the first is negative, a whole layer is lower than large islands on this bare surface, so the metal wets it in equilibrium. If it's positive, this pseudomorphic layer alone doesn't wet.", "known_errors": "This method missed our own mark against measurements. In r²SCAN+rVV10 the first layer's sign gave the observed growth in 29 of 35 pairs, and wrongly said 'wets' in 1 and 'does not wet' in 5, while guessing that metals alone are wetted gets 29. Most of the latter misses are cobalt's. Real growth needn't be in equilibrium, and no nitride or carbide was among those pairs. On twelve of their own faces, metals' layers, which should be zero, were within 0.04 eV of it (about 1% of their cohesive energies). The smallest cell can hold a layer that isn't stable. Growing a stack layer by layer can miss a lower one. ", "doubts": ["Some of these results are doubtful; see the notes after them."], "layers'_energies_over_the_bulk_metal_eV": {"layer 1": {"r²SCAN+rVV10": 1.12, "PBEsol": 1.17, "rev-vdW-DF2": 1.19, "RPBE": 1.04}, "layer 2": {"r²SCAN+rVV10": 0.49, "PBEsol": 0.42, "rev-vdW-DF2": 0.4, "RPBE": 0.4}, "layer 3": {"r²SCAN+rVV10": 0.46, "PBEsol": 0.28, "rev-vdW-DF2": 0.28, "RPBE": 0.28}}, "agreement_on_the_sign": {"layer 1": "all 4 methods agree", "layer 2": "all 4 methods agree", "layer 3": "all 4 methods agree"}, "first_layer's_change_of_the_surface_energy_J_per_m2": {"r²SCAN+rVV10": 2.26, "PBEsol": 2.33, "rev-vdW-DF2": 2.34, "RPBE": 2.01}, "first_layer's_binding_against_free_atoms_eV": {"r²SCAN+rVV10": 4.87, "PBEsol": 5.95, "rev-vdW-DF2": 5.56, "RPBE": 4.61, "r²SCAN+rVV10 in VASP": 4.86}, "first_layer_buried_under_the_substrate's_top_layer_over_lying_on_it_eV": {"r²SCAN+rVV10": -0.99, "PBEsol": -1.01, "rev-vdW-DF2": -1.01, "RPBE": -0.9, "r²SCAN+rVV10 in VASP": -0.98}, "free_atom's_unpaired_electrons": {"r²SCAN+rVV10": 6.0, "PBEsol": 6.0, "rev-vdW-DF2": 6.0, "RPBE": 6.0, "r²SCAN+rVV10 in VASP": 6.0}, "bulk_metal_cohesive_energy_eV": {"r²SCAN+rVV10": 5.99, "PBEsol": 7.12, "rev-vdW-DF2": 6.76, "RPBE": 5.65}, "in_r²SCAN+rVV10": {"surface_cell_ang": [[2.821, 0.0], [0.0, 2.821]], "bulk_metal": "bcc, with a = 3.143 Å", "principal_strains_of_the_layers_percent": {"against its own bcc (100)": [-10.3, -10.3], "against fcc (100) at the same volume per atom": [0.7, 0.7]}, "clean_slab": {"work_function_eV": 4.38}, "with 1 layer": {"neighbours_beneath_from_the_first_layer_up": ["4 Al at 2.73 Å, and straight above Al at a depth of 3.93 Å"], "Hirshfeld_moments_from_the_first_layer_up_muB": [0.0], "top_layer's_d_band_centre_within_-10_to_8_eV_of_the_Fermi_level_eV": -0.21, "work_function_eV": 5.01, "atoms_ang": ["Al 0.000 0.000 2.000", "Al 1.410 1.410 3.995", "Al 0.000 0.000 5.991", "Al 1.410 1.410 7.974", "Al 0.000 0.000 9.968", "Al 1.410 1.410 11.956", "Al 0.000 0.000 13.930", "Al 1.410 1.410 15.947", "Al 0.000 0.000 18.018", "Mo 1.410 1.410 19.878"]}, "with 2 layers": {"neighbours_beneath_from_the_first_layer_up": ["1 Al at 2.78 Å, 2 Al at 2.81 Å and 1 Al at 2.84 Å, and straight above Al at a depth of 4.02 Å", "1 Mo at 2.41 Å"], "Hirshfeld_moments_from_the_first_layer_up_muB": [0.0, 0.0], "top_layer's_d_band_centre_within_-10_to_8_eV_of_the_Fermi_level_eV": -0.22, "work_function_eV": 4.39, "atoms_ang": ["Al 0.000 0.000 2.000", "Al 1.410 1.410 3.995", "Al -0.009 -0.008 5.997", "Al 1.397 1.398 7.983", "Al -0.014 -0.012 9.981", "Al 1.386 1.388 11.973", "Al -0.033 -0.030 13.955", "Al 1.379 1.383 15.949", "Al -0.050 -0.046 17.991", "Mo 1.331 1.336 19.966", "Mo 3.238 3.244 21.995"]}, "with 3 layers": {"neighbours_beneath_from_the_first_layer_up": ["4 Al at 2.75 Å, and straight above Al at a depth of 3.95 Å", "4 Mo at 2.81 Å, and straight above Al at a depth of 3.87 Å", "4 Mo at 2.68 Å, and straight above Mo at a depth of 3.77 Å"], "Hirshfeld_moments_from_the_first_layer_up_muB": [0.0, 0.0, 0.0], "top_layer's_d_band_centre_within_-10_to_8_eV_of_the_Fermi_level_eV": 0.06, "work_function_eV": 4.31, "atoms_ang": ["Al 0.000 0.000 2.000", "Al 1.410 1.410 3.995", "Al 0.000 0.000 5.993", "Al 1.410 1.410 7.977", "Al 0.000 0.000 9.980", "Al 1.410 1.410 11.966", "Al 0.000 0.000 13.955", "Al 1.410 1.410 15.969", "Al 0.000 0.000 18.028", "Mo 1.410 1.410 19.924", "Mo 2.821 2.821 21.898", "Mo 4.232 4.232 23.692"]}, "with the buried layer": {"top_atoms_ang": ["Al 0.000 0.000 13.892", "Al 1.410 1.410 15.936", "Mo 0.000 0.000 17.857", "Al 1.410 1.410 19.819"]}}, "notes_on_the_results": {"doubts": ["With the stack of 2, a layer moved from r²SCAN+rVV10's structure by 0.6 Å in PBEsol and 0.6 Å in rev-vdW-DF2, so that energy is of another structure, which also affects any that is counted from it."]}, "run_times": ["r²SCAN+rVV10 relaxation of a bulk metal in our DFT code, 2 runs (1 atoms): 7 to 9 s each on 8 vCPUs (AMD EPYC).", "r²SCAN+rVV10 relaxation of a clean slab in our DFT code (9 atoms): 28 s on 16 vCPUs (AMD EPYC).", "r²SCAN+rVV10 relaxation of whole layers, with the search for lower states, in our DFT code, 10 runs (10 to 12 atoms): 55 to 232 s each on 8 vCPUs (AMD EPYC).", "r²SCAN+rVV10 relaxation of whole layers from a shifted start, with no symmetry, in our DFT code, 8 runs (10 to 12 atoms): 29 to 248 s each on 8 vCPUs (AMD EPYC).", "PBEsol relaxation of a bulk metal in our DFT code, 2 runs (1 atoms): 5 to 7 s each on 8 vCPUs (AMD EPYC).", "PBEsol relaxation of a clean slab in our DFT code (9 atoms): 7 s on 16 vCPUs (AMD EPYC).", "PBEsol relaxation of whole layers, with the search for lower states, in our DFT code, 4 runs (10 to 12 atoms): 26 to 91 s each on 8 vCPUs (AMD EPYC).", "PBEsol relaxation of whole layers from a shifted start, with no symmetry, in our DFT code, 4 runs (10 to 12 atoms): 29 to 68 s each on 8 vCPUs (AMD EPYC).", "rev-vdW-DF2 relaxation of a bulk metal in our DFT code, 2 runs (1 atoms): 6 to 7 s each on 8 vCPUs (AMD EPYC).", "rev-vdW-DF2 relaxation of a clean slab in our DFT code (9 atoms): 8 s on 16 vCPUs (AMD EPYC).", "rev-vdW-DF2 relaxation of whole layers, with the search for lower states, in our DFT code, 4 runs (10 to 12 atoms): 31 to 104 s each on 8 vCPUs (AMD EPYC).", "rev-vdW-DF2 relaxation of whole layers from a shifted start, with no symmetry, in our DFT code, 4 runs (10 to 12 atoms): 28 to 65 s each on 8 vCPUs (AMD EPYC).", "RPBE relaxation of a bulk metal in our DFT code, 2 runs (1 atoms): 6 to 7 s each on 8 vCPUs (AMD EPYC).", "RPBE relaxation of a clean slab in our DFT code (9 atoms): 6 s on 16 vCPUs (AMD EPYC).", "RPBE relaxation of whole layers, with the search for lower states, in our DFT code, 4 runs (10 to 12 atoms): 27 to 65 s each on 8 vCPUs (AMD EPYC).", "RPBE relaxation of whole layers from a shifted start, with no symmetry, in our DFT code, 4 runs (10 to 12 atoms): 25 to 54 s each on 8 vCPUs (AMD EPYC).", "r²SCAN+rVV10 single point of a clean slab, with the search for lower states, in our DFT code (9 atoms): 28 s on 16 vCPUs (AMD EPYC).", "r²SCAN+rVV10 states of a free atom in our DFT code (1 atoms): 25 s on 8 vCPUs (AMD EPYC).", "PBEsol single point of a clean slab, with the search for lower states, in our DFT code (9 atoms): 17 s on 16 vCPUs (AMD EPYC).", "PBEsol states of a free atom in our DFT code (1 atoms): 10 s on 8 vCPUs (AMD EPYC).", "rev-vdW-DF2 single point of a clean slab, with the search for lower states, in our DFT code (9 atoms): 21 s on 16 vCPUs (AMD EPYC).", "rev-vdW-DF2 states of a free atom in our DFT code (1 atoms): 18 s on 8 vCPUs (AMD EPYC).", "RPBE single point of a clean slab, with the search for lower states, in our DFT code (9 atoms): 20 s on 16 vCPUs (AMD EPYC).", "RPBE states of a free atom in our DFT code (1 atoms): 9 s on 8 vCPUs (AMD EPYC)."]}